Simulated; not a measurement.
{"formula": "La3Ga2", "space_group": "C2/c", "property": "orbital make-up of the electronic states", "method": {"name": "r²SCAN, with Löwdin's projections of the states", "program": "our DFT code", "known_error": "In our tests on 61 crystals, our DFT code and VASP agreed within 0.05 eV on a centre and 1 point on a share nine times in ten, but another choice of orbitals often changes a share by 10 to 60% of itself, and typically moves a centre by 0.1 eV, or by 0.3 for an early metal's d and 0.7 for a metal's p."}, "notes": ["Our DFT code projects the states on free atoms' orbitals, made orthogonal by Löwdin's method, and our own script averages over energy, so counts and shares are approximate.", "A shell's centre is the mean energy of the middle 80% of its filled states, over all its element's atoms, and its marks are the means around their 10% and 90% points. Its count includes its share of the bonds, so a formally empty shell has one too.", "Energies are from the Fermi level, and states are counted down to −12 eV, or −17 for La 5d, Ga 4s and Ga 4p. A shell may have gaps between its marks, so its centre is a mean and needn't be a level. Weight in a distant band can pull a mark far out, and the centre too.", "Densities of states are of both spins, and are converged to about 5%, except beside narrow peaks and in dips. Those at the Fermi level are averaged over about 0.1 eV, so beside a steep edge they take in its tail.", "The rest of the states lies in shells that aren't named, such as most elements' outer s, or in no orbital, as between the atoms. Most metals' empty p shells aren't projected on, so their neighbours' counts and shares take in part of that weight.", "The d shell of La is wide enough to take in part of the neighbours' states, so its weight in the filled states and at the Fermi level can be too high.", "The f shell of La is empty in the free atom, so its count is mixed in from other states, and its weight in the filled states and at the Fermi level depends much on the projection."], "caution": "The crystal's structure or ground state is in some doubt; see the notes after the results.", "structure": {"cell": {"a": 8.347, "b": 8.468, "c": 8.462, "beta": 109.23}, "sites": [["La", "4e", 0, 0.1651, 0.25], ["La", "8f", 0.2041, 0.4554, 0.9865], ["Ga", "8f", 0.0982, 0.2121, 0.6554]], "relaxed_in": "r²SCAN", "starting_structure": "a guess, made by putting other elements into another crystal's structure, and relaxing or resizing it with learned potentials"}, "values": {"filled_shells": {"La 5d": {"electrons_per_atom": 2.2, "centre_eV": -1.49, "lower_mark_eV": -5.1, "upper_mark_eV": -0.3}, "La 4f": {"electrons_per_atom": 0.1, "centre_eV": -0.91, "lower_mark_eV": -3.1, "upper_mark_eV": -0.2}, "Ga 4s": {"electrons_per_atom": 1.1, "centre_eV": -5.93, "lower_mark_eV": -7.0, "upper_mark_eV": -4.1}, "Ga 4p": {"electrons_per_atom": 2.1, "centre_eV": -1.44, "lower_mark_eV": -3.8, "upper_mark_eV": -0.4}}, "states_at_the_fermi_level_per_eV_per_atom": 0.56, "mean_states_per_eV_per_atom_in_ranges_from_the_fermi_level": {"−1.5 to 0 eV": 0.94, "−0.3 to 0 eV": 0.61, "0 to 0.3 eV": 0.75, "0 to 1.5 eV": 1.17}, "shares_at_the_fermi_level_percent": {"La 5d": 65, "Ga 4p": 19, "La 4f": 8, "Ga 4s": 1, "the rest": 6}, "states_at_the_fermi_level_per_eV_per_atom_of_its_element": {"La 5d": 0.61, "La 4f": 0.079, "Ga 4s": 0.018, "Ga 4p": 0.26}}, "ground_state": {"method": "r²SCAN", "program": "our DFT code", "energy_above_hull_meV_per_atom": 1, "magnetic_order": "ferromagnetic", "kind_of_order_is_decided_in_this_method": false}, "notes_on_the_results": {"notes": ["Within 1.5 eV of the Fermi level the density of states, per eV and atom and averaged over about 0.1 eV, is highest (1.67) at the upper end of that range. Within 1.5 eV of the Fermi level it is lowest (0.55) at −0.10 eV.", "The remaining notes are on the crystal's structure and ground state.", "Learned potentials relaxed some other structures of this formula and put them higher, and DFT didn't calculate them, so one may still be lower.", "The magnetic order is undecided, since a rougher run with opposed spins, which are slight within the atomic spheres, ended near or below parallel spins and wasn't followed up. DFT often gives a metal weak moments that the real one lacks, so this one's may not be real."]}, "run_times": {"this_property": ["Our DFT code, r²SCAN single point with density of states (10 atoms, 180 k-points, 1,296-point k-mesh for the density of states, spin-polarised): 2.2 min on 16 vCPUs (AMD EPYC)."]}}